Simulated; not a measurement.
{"material": "R-3c Al₂O₃(01-12) on R-3m CdCN₂(01-12)", "family": "junctions of semiconductors and insulators", "design": {"substrate": "CdCN2", "film": "Al2O3", "fit": 1}, "method": "One abrupt interface between two stoichiometric slabs in vacuum, at 0 K, with the film strained to the substrate. Indices are on the axes of each space group's standard setting. Each crystal was relaxed beforehand in r²SCAN+rVV10 in VASP. The learned potential PET-MAD ranked its faces and endings, and with D3 chose the arrangement, and but for magnetic metals and some other magnets set the film's thinning and inner displacements and each slab's far face, which DFT holds as they are. r²SCAN+rVV10 in our DFT code (PAW, 480 eV, dipole correction) relaxed up to 6 Å on each side of the interface, and the same atoms of each slab alone, for up to three pairs of endings. The values are those of the pair with the highest work of separation less the cost of its two cuts, which is the potential's less what the bare slabs gain in DFT. Band edges are those of the unstrained bulk crystals in HSE06, plus any spin–orbit shift from r²SCAN in VASP, lined up by the atoms' potentials in each slab's middle, and followed to the interface along any field there.", "check_against_measurements": {"summary": "The valence offsets were compared with published measurements on 103 pairs, whatever face was measured, and the conduction offsets on 40, many of them derived from measured gaps. They were 0.91 and 0.93 eV off (root mean square). Half of the valence offsets were within 0.38 eV, but 19 missed by over 1 eV, and the worst by 3.9 eV. Sorted afterwards, those with a face that is said to be made neutral by a partly filled plane, or with a warning of a field, did no better than predicting no change, and those with a gap of over 6 eV were about 1.2 eV off. The work and the dipole are unchecked. About a fifth of the library was added after this comparison: most of its magnets, ordered alloys and semimetals, every crystal of over 24 atoms, and those with Pr, Nd or a noble gas.", "properties": {"valence offset": {"bar": "missed, with a mean error in a change of 0.92 eV, against a bar of 0.35 and 1.76 for predicting no change", "least_change_taken_as_resolved": "0.95 eV"}, "conduction offset": {"bar": "missed, with a mean error in a change of 0.70 eV, against a bar of 0.35 and 1.42 for predicting no change", "least_change_taken_as_resolved": "0.95 eV"}}}, "known_limit": "Our DFT code often warns that a k-mesh, which is shifted off Γ, lacks the crystal's symmetry. For 107 bulk crystals with that warning, the HSE06 gaps were within 0.1 eV of VASP's. Its effect on the slabs is untested.", "warnings": ["Nothing tests how far the two crystals would react in time, or whether this interface could be grown. Other faces, endings or oxygen contents can give very different values."], "caution": "Some of these results are doubtful; see the notes after them.", "substrate": {"formula": "CdCN2", "space_group": "R-3m", "lattice_lengths_A": [3.533, 3.533, 14.586], "face": "(01-12)", "cells_in_the_ending": 1, "outer_planes_before_relaxing": "N, CdC at 0.5 Å, N at 1.0 Å, N at 2.8 Å", "on_the_relaxed_bare_face": "each element's outermost atom lies at a depth of 0.0 Å for N, 0.3 Å for C and 0.4 Å for Cd", "hse06_gap_eV": 3.6, "r2scan_rvv10_gap_without_spin_orbit_coupling_eV": 2.73, "spin_orbit_coupling_included": true, "bare_ionisation_energy_eV": 5.71, "bare_electron_affinity_eV": 2.11}, "film": {"formula": "Al2O3", "space_group": "R-3c", "lattice_lengths_A": [4.749, 4.749, 12.952], "face": "(01-12)", "cells_in_the_ending": 1, "outer_planes_before_relaxing": "O₂, Al₂ at 0.4 Å, O₂ at 1.1 Å, Al₂ at 1.8 Å", "on_the_relaxed_bare_face": "each element's outermost atom lies at a depth of 0.0 Å for O and 0.4 Å for Al", "note": "The lattice lengths are the unstrained crystal's, and the bare levels the strained film's.", "hse06_gap_eV": 8.2, "r2scan_rvv10_gap_without_spin_orbit_coupling_eV": 7.18, "spin_orbit_coupling_included": false, "bare_ionisation_energy_eV": 8.28, "bare_electron_affinity_eV": 0.09}, "fit": "3 cells of Al₂O₃(01-12) on 4 of CdCN₂(01-12), with [01-1-1] along [01-1-1], in 74.5 Å² and 262 atoms; the film is strained by +3.1% and −0.8% in the plane and −0.6% along its normal", "values": {"valence_offset_eV": -1.58, "conduction_offset_eV": 3.02, "work_of_separation_J_per_m2": 1.04, "shortest_distance_across_A": 1.98, "interface_dipole_eV": 1.0, "alignment": "straddling (type I), with the lower conduction edge in CdCN₂ and the higher valence edge in CdCN₂"}, "standard_errors": {}, "definitions": {"valence_offset_eV": "The film's valence edge less the substrate's.", "conduction_offset_eV": "The film's conduction edge less the substrate's.", "work_of_separation_J_per_m2": "The energy to part the interface into two relaxed slabs, with the film still strained.", "shortest_distance_across_A": "The shortest distance between an atom of the substrate and one of the film.", "interface_dipole_eV": "How far joining raises the film's levels against the substrate's, from where a common vacuum level puts them."}, "search": ["the learned potential PET-MAD, with D3's dispersion, relaxed 32 placings, and has a work of separation of 1.06 J/m² for this one", "CdCN₂ ends, before relaxing and in one cell of its face, in N, CdC at 0.5 Å, N at 1.0 Å, N at 2.8 Å", "Al₂O₃ ends, before relaxing and in one cell of its face, in O₂, Al₂ at 0.4 Å, O₂ at 1.1 Å, Al₂ at 1.8 Å"], "other_endings": [], "bonding": "shortest distance across 1.98 Å (Al–N, the film's atom first); contacts within 1.17 times their covalent radii and 0.7 Å of both atoms' shortest: Al–N 5.4 per nm² at 1.98–2.06 Å, O–Cd 2.7 per nm² at 2.27–2.28 Å, Al–Cd 1.3 per nm² at 2.95 Å", "structure": {"cell_A": [[0.0, 5.273, 0.0], [-14.131, 0.0, 0.0], [0.0, 0.0, 50.4]], "symbols": "N Cd C N N Cd C N N Cd C N N Cd C N N Cd C N N Cd C N N Cd C N N Cd C N N Cd C N N Cd C N N Cd C N N Cd C N N Cd C N N Cd C N N Cd C N N Cd C N N Cd C N N Cd C N N Cd C N N Cd C N N Cd C N N Cd C N N Cd C N N Cd C N N Cd C N N Cd C N N Cd C N N Cd C N O O Al Al O O Al Al O O O O Al Al O O Al Al O O O O Al Al O O Al Al O O O O Al Al O O Al Al O O O O Al Al O O Al Al O O O O Al Al O O Al Al O O O O Al Al O O Al Al O O O O Al Al O O Al Al O O O O Al Al O O Al Al O O O O Al Al O O Al Al O O O O Al Al O O Al Al O O O O Al Al O O Al Al O O O O Al Al O O Al Al O O O O Al Al O O Al Al O O O O Al Al O O Al Al O O", "substrate_atoms": 112, "positions_from_the_learned_potential_A": [[-8.83, 1.88, 7.55], [-10.6, 3.27, 7.95], [-8.83, 0.7, 7.86], [-8.83, 4.78, 8.2], [-7.07, 3.13, 10.3], [-8.83, 4.62, 10.63], [-10.6, 1.98, 10.71], [-10.6, 0.82, 11.11], [-8.83, 4.31, 13.0], [-10.6, 0.54, 13.47], [-8.83, 3.17, 13.47], [-8.83, 2.04, 13.95], [-7.07, 0.22, 15.82], [-8.83, 1.72, 16.29], [-10.6, 4.36, 16.29], [-10.6, 3.22, 16.77], [-8.83, 1.4, 18.64], [-10.6, 2.91, 19.11], [-8.83, 0.27, 19.11], [-8.83, 4.41, 19.59], [-6.98, 2.41, 21.5], [-8.77, 3.91, 21.84], [-10.57, 1.4, 21.71], [-10.5, 0.23, 22.07], [-9.35, 4.3, 25.26], [-10.47, 0.56, 24.29], [-9.14, 3.24, 24.63], [-8.89, 2.28, 23.96], [-5.3, 1.88, 7.55], [-7.06, 3.27, 7.95], [-5.3, 0.7, 7.86], [-5.3, 4.78, 8.2], [-3.53, 3.13, 10.3], [-5.3, 4.62, 10.63], [-7.07, 1.98, 10.71], [-7.06, 0.82, 11.11], [-5.3, 4.31, 13.0], [-7.07, 0.54, 13.47], [-5.3, 3.17, 13.47], [-5.3, 2.04, 13.95], [-3.53, 0.22, 15.82], [-5.3, 1.72, 16.29], [-7.07, 4.36, 16.29], [-7.07, 3.22, 16.77], [-5.3, 1.4, 18.64], [-7.07, 2.91, 19.11], [-5.3, 0.27, 19.11], [-5.3, 4.41, 19.59], [-3.53, 2.66, 21.6], [-5.3, 4.09, 22.05], [-7.07, 1.29, 22.0], [-7.14, 0.17, 22.51], [-5.31, 3.99, 24.57], [-7.25, 0.08, 24.92], [-5.68, 2.89, 25.01], [-6.09, 1.86, 25.5], [-1.76, 1.88, 7.55], [-3.53, 3.27, 7.95], [-1.76, 0.7, 7.86], [-1.76, 4.78, 8.2], [-0.0, 3.13, 10.3], [-1.77, 4.62, 10.63], [-3.53, 1.98, 10.71], [-3.53, 0.82, 11.11], [-1.77, 4.31, 13.0], [-3.53, 0.54, 13.47], [-1.77, 3.17, 13.47], [-1.77, 2.04, 13.95], [-0.0, 0.22, 15.82], [-1.77, 1.72, 16.29], [-3.53, 4.36, 16.29], [-3.53, 3.22, 16.77], [-1.77, 1.4, 18.64], [-3.53, 2.91, 19.11], [-1.77, 0.27, 19.11], [-1.77, 4.41, 19.59], [-0.04, 2.73, 21.46], [-1.76, 4.24, 21.97], [-3.54, 1.54, 22.1], [-3.55, 0.4, 22.59], [-1.53, 3.96, 24.34], [-3.38, 0.03, 24.9], [-1.6, 2.86, 24.84], [-1.65, 1.74, 25.37], [-12.36, 1.88, 7.55], [-14.13, 3.27, 7.95], [-12.36, 0.7, 7.86], [-12.36, 4.78, 8.2], [-10.6, 3.13, 10.3], [-12.37, 4.62, 10.63], [-0.0, 1.98, 10.71], [-14.13, 0.82, 11.11], [-12.36, 4.31, 13.0], [0.0, 0.54, 13.47], [-12.36, 3.17, 13.47], [-12.36, 2.04, 13.95], [-10.6, 0.22, 15.82], [-12.36, 1.72, 16.29], [0.0, 4.36, 16.29], [-14.13, 3.22, 16.77], [-12.36, 1.4, 18.64], [0.0, 2.91, 19.11], [-12.36, 0.27, 19.11], [-12.36, 4.41, 19.59], [-10.64, 2.58, 21.39], [-12.4, 4.16, 21.87], [-0.02, 1.62, 21.97], [-14.12, 0.51, 22.48], [-12.36, 4.1, 24.16], [-13.89, 0.46, 24.81], [-12.07, 3.05, 24.69], [-11.79, 1.97, 25.21], [-7.73, 3.81, 42.85], [-8.54, 1.17, 42.85], [-9.18, 2.86, 42.45], [-7.09, 0.23, 42.45], [-6.03, 1.78, 41.95], [-5.53, 4.41, 41.95], [-6.93, 3.26, 41.18], [-4.63, 0.62, 41.18], [-8.57, 2.5, 40.73], [-7.7, 5.13, 40.73], [-5.34, 0.72, 39.46], [-6.22, 3.35, 39.46], [-6.96, 5.19, 39.07], [-9.31, 2.56, 39.07], [-8.41, 4.05, 38.38], [-7.86, 1.41, 38.37], [-4.6, 0.27, 37.68], [-6.96, 2.91, 37.68], [-6.23, 4.75, 37.32], [-5.33, 2.11, 37.32], [-7.68, 2.99, 35.98], [-8.59, 0.36, 35.98], [-9.32, 2.2, 35.62], [-6.95, 4.83, 35.62], [-6.05, 1.05, 34.92], [-5.51, 3.69, 34.92], [-6.95, 2.54, 34.23], [-4.61, 5.18, 34.23], [-8.59, 1.75, 33.87], [-7.68, 4.38, 33.87], [-5.33, 5.27, 32.53], [-6.23, 2.63, 32.53], [-6.96, 4.47, 32.17], [-9.31, 1.83, 32.17], [-8.41, 3.33, 31.49], [-7.87, 0.69, 31.49], [-4.61, 4.82, 30.81], [-6.97, 2.18, 30.77], [-6.23, 4.03, 30.42], [-5.32, 1.39, 30.43], [-7.68, 2.26, 29.1], [-8.61, 4.91, 29.08], [-9.3, 1.48, 28.6], [-6.98, 4.14, 28.72], [-5.98, 0.32, 28.0], [-5.47, 2.96, 28.04], [-6.95, 1.94, 27.3], [-4.53, 4.46, 27.53], [-8.45, 0.99, 26.94], [-7.59, 3.67, 27.05], [-12.44, 3.81, 42.85], [-13.25, 1.17, 42.85], [-13.89, 2.86, 42.45], [-11.8, 0.23, 42.45], [-10.74, 1.78, 41.95], [-10.24, 4.41, 41.95], [-11.64, 3.26, 41.18], [-9.34, 0.62, 41.18], [-13.28, 2.5, 40.73], [-12.41, 5.13, 40.73], [-10.05, 0.72, 39.46], [-10.93, 3.35, 39.46], [-11.67, 5.19, 39.07], [-14.02, 2.56, 39.07], [-13.12, 4.05, 38.38], [-12.57, 1.41, 38.37], [-9.31, 0.27, 37.68], [-11.67, 2.91, 37.68], [-10.94, 4.75, 37.32], [-10.04, 2.11, 37.32], [-12.39, 2.99, 35.98], [-13.3, 0.36, 35.98], [-14.03, 2.2, 35.62], [-11.67, 4.83, 35.62], [-10.76, 1.05, 34.92], [-10.22, 3.69, 34.92], [-11.66, 2.54, 34.23], [-9.32, 5.18, 34.23], [-13.3, 1.75, 33.87], [-12.39, 4.38, 33.87], [-10.04, 5.27, 32.53], [-10.94, 2.63, 32.53], [-11.67, 4.47, 32.17], [-14.02, 1.83, 32.17], [-13.11, 3.32, 31.5], [-12.57, 0.69, 31.51], [-9.31, 4.83, 30.75], [-11.66, 2.17, 30.75], [-10.93, 4.02, 30.38], [-10.04, 1.39, 30.38], [-12.39, 2.21, 29.08], [-13.25, 4.9, 29.19], [-14.04, 1.47, 28.72], [-11.59, 4.13, 28.63], [-10.73, 0.35, 27.82], [-10.22, 2.97, 27.87], [-11.8, 1.9, 27.23], [-9.18, 4.51, 27.22], [-13.35, 0.88, 27.01], [-12.51, 3.62, 27.08], [-3.02, 3.81, 42.85], [-3.83, 1.17, 42.85], [-4.47, 2.86, 42.45], [-2.38, 0.23, 42.45], [-1.32, 1.78, 41.95], [-0.82, 4.41, 41.95], [-2.22, 3.26, 41.18], [-14.05, 0.62, 41.18], [-3.86, 2.5, 40.73], [-2.99, 5.13, 40.73], [-0.63, 0.72, 39.46], [-1.51, 3.35, 39.46], [-2.25, 5.19, 39.07], [-4.6, 2.56, 39.07], [-3.7, 4.05, 38.38], [-3.15, 1.41, 38.37], [-14.02, 0.27, 37.68], [-2.25, 2.91, 37.68], [-1.52, 4.75, 37.32], [-0.62, 2.11, 37.32], [-2.97, 2.99, 35.98], [-3.88, 0.36, 35.98], [-4.6, 2.2, 35.62], [-2.24, 4.83, 35.62], [-1.34, 1.05, 34.92], [-0.8, 3.69, 34.92], [-2.24, 2.54, 34.23], [-14.03, 5.18, 34.23], [-3.88, 1.75, 33.87], [-2.97, 4.38, 33.87], [-0.62, 5.27, 32.53], [-1.52, 2.63, 32.53], [-2.25, 4.47, 32.17], [-4.6, 1.83, 32.17], [-3.69, 3.33, 31.5], [-3.15, 0.69, 31.51], [-14.01, 4.81, 30.81], [-2.25, 2.17, 30.78], [-1.51, 4.01, 30.42], [-0.62, 1.38, 30.42], [-2.96, 2.23, 29.1], [-3.84, 4.89, 29.18], [-4.6, 1.47, 28.72], [-2.25, 4.07, 28.71], [-1.34, 0.27, 27.99], [-0.83, 2.94, 27.98], [-2.3, 1.86, 27.27], [-13.95, 4.46, 27.58], [-3.8, 0.86, 26.97], [-3.06, 3.59, 27.01]], "relaxed_positions_A": [[-8.83, 1.88, 7.55], [-10.6, 3.27, 7.95], [-8.83, 0.7, 7.86], [-8.83, 4.78, 8.2], [-7.07, 3.13, 10.3], [-8.83, 4.62, 10.63], [-10.6, 1.98, 10.71], [-10.6, 0.82, 11.11], [-8.83, 4.31, 13.0], [-10.6, 0.54, 13.47], [-8.83, 3.17, 13.47], [-8.83, 2.04, 13.95], [-7.07, 0.22, 15.82], [-8.83, 1.72, 16.29], [-10.6, 4.36, 16.29], [-10.6, 3.22, 16.77], [-8.83, 1.4, 18.64], [-10.6, 2.91, 19.11], [-8.83, 0.27, 19.11], [-8.83, 4.41, 19.59], [-6.97, 2.36, 21.48], [-8.77, 3.87, 21.86], [-10.57, 1.39, 21.69], [-10.49, 0.22, 22.07], [-9.38, 4.32, 25.27], [-10.42, 0.63, 24.3], [-9.17, 3.29, 24.59], [-8.92, 2.36, 23.87], [-5.3, 1.88, 7.55], [-7.06, 3.27, 7.95], [-5.3, 0.7, 7.86], [-5.3, 4.78, 8.2], [-3.53, 3.13, 10.3], [-5.3, 4.62, 10.63], [-7.07, 1.98, 10.71], [-7.06, 0.82, 11.11], [-5.3, 4.31, 13.0], [-7.07, 0.54, 13.47], [-5.3, 3.17, 13.47], [-5.3, 2.04, 13.95], [-3.53, 0.22, 15.82], [-5.3, 1.72, 16.29], [-7.07, 4.36, 16.29], [-7.07, 3.22, 16.77], [-5.3, 1.4, 18.64], [-7.07, 2.91, 19.11], [-5.3, 0.27, 19.11], [-5.3, 4.41, 19.59], [-3.53, 2.64, 21.59], [-5.3, 4.07, 22.08], [-7.07, 1.25, 21.99], [-7.14, 0.13, 22.52], [-5.29, 3.93, 24.55], [-7.2, -0.05, 25.04], [-5.67, 2.82, 24.98], [-6.09, 1.8, 25.47], [-1.76, 1.88, 7.55], [-3.53, 3.27, 7.95], [-1.76, 0.7, 7.86], [-1.76, 4.78, 8.2], [-0.0, 3.13, 10.3], [-1.77, 4.62, 10.63], [-3.53, 1.98, 10.71], [-3.53, 0.82, 11.11], [-1.77, 4.31, 13.0], [-3.53, 0.54, 13.47], [-1.77, 3.17, 13.47], [-1.77, 2.04, 13.95], [0.0, 0.22, 15.82], [-1.77, 1.72, 16.29], [-3.53, 4.36, 16.29], [-3.53, 3.22, 16.77], [-1.77, 1.4, 18.64], [-3.53, 2.91, 19.11], [-1.77, 0.27, 19.11], [-1.77, 4.41, 19.59], [-0.04, 2.75, 21.44], [-1.76, 4.23, 21.99], [-3.54, 1.52, 22.1], [-3.55, 0.4, 22.6], [-1.49, 3.96, 24.34], [-3.34, -0.04, 24.94], [-1.57, 2.84, 24.82], [-1.65, 1.72, 25.34], [-12.36, 1.88, 7.55], [-14.13, 3.27, 7.95], [-12.36, 0.7, 7.86], [-12.36, 4.78, 8.2], [-10.6, 3.13, 10.3], [-12.37, 4.62, 10.63], [-0.0, 1.98, 10.71], [-14.13, 0.82, 11.11], [-12.36, 4.31, 13.0], [0.0, 0.54, 13.47], [-12.36, 3.17, 13.47], [-12.36, 2.04, 13.95], [-10.6, 0.22, 15.82], [-12.36, 1.72, 16.29], [0.0, 4.36, 16.29], [-14.13, 3.22, 16.77], [-12.36, 1.4, 18.64], [0.0, 2.91, 19.11], [-12.36, 0.27, 19.11], [-12.36, 4.41, 19.59], [-10.66, 2.56, 21.36], [-12.39, 4.17, 21.88], [-0.02, 1.63, 21.95], [-14.13, 0.52, 22.46], [-12.33, 4.14, 24.14], [-13.85, 0.47, 24.82], [-12.08, 3.07, 24.66], [-11.83, 1.97, 25.16], [-7.74, 3.82, 42.84], [-8.55, 1.18, 42.84], [-9.18, 2.87, 42.43], [-7.1, 0.23, 42.43], [-6.04, 1.79, 41.93], [-5.53, 4.42, 41.93], [-6.94, 3.26, 41.17], [-4.63, 0.63, 41.17], [-8.58, 2.5, 40.71], [-7.7, 5.14, 40.71], [-5.34, 0.73, 39.44], [-6.23, 3.36, 39.44], [-6.97, 5.2, 39.05], [-9.31, 2.57, 39.06], [-8.41, 4.06, 38.36], [-7.87, 1.42, 38.36], [-4.6, 0.28, 37.66], [-6.97, 2.91, 37.67], [-6.24, 4.75, 37.31], [-5.33, 2.12, 37.31], [-7.69, 3.0, 35.97], [-8.59, 0.36, 35.97], [-9.32, 2.2, 35.61], [-6.96, 4.84, 35.61], [-6.06, 1.06, 34.91], [-5.51, 3.7, 34.91], [-6.96, 2.55, 34.21], [-4.61, 5.19, 34.21], [-8.59, 1.75, 33.85], [-7.69, 4.39, 33.85], [-5.33, 5.27, 32.52], [-6.24, 2.64, 32.52], [-6.97, 4.48, 32.15], [-9.32, 1.84, 32.16], [-8.41, 3.34, 31.46], [-7.87, 0.7, 31.46], [-4.61, 4.82, 30.8], [-6.98, 2.19, 30.76], [-6.24, 4.04, 30.4], [-5.33, 1.4, 30.4], [-7.68, 2.28, 29.07], [-8.61, 4.92, 29.06], [-9.31, 1.49, 28.6], [-6.98, 4.14, 28.71], [-6.0, 0.32, 27.97], [-5.47, 2.96, 28.01], [-6.96, 1.95, 27.29], [-4.53, 4.47, 27.52], [-8.45, 1.0, 26.92], [-7.6, 3.69, 27.0], [-12.45, 3.82, 42.84], [-13.26, 1.18, 42.84], [-13.89, 2.87, 42.43], [-11.81, 0.23, 42.43], [-10.75, 1.79, 41.93], [-10.24, 4.42, 41.93], [-11.65, 3.26, 41.17], [-9.34, 0.63, 41.17], [-13.29, 2.5, 40.71], [-12.41, 5.14, 40.71], [-10.05, 0.73, 39.44], [-10.94, 3.36, 39.44], [-11.68, 5.2, 39.05], [-14.02, 2.57, 39.06], [-13.12, 4.06, 38.36], [-12.58, 1.42, 38.36], [-9.31, 0.28, 37.66], [-11.68, 2.91, 37.67], [-10.95, 4.75, 37.31], [-10.04, 2.12, 37.31], [-12.4, 3.0, 35.97], [-13.3, 0.36, 35.97], [-14.03, 2.2, 35.61], [-11.67, 4.84, 35.61], [-10.77, 1.06, 34.91], [-10.22, 3.7, 34.91], [-11.67, 2.55, 34.21], [-9.32, 5.19, 34.21], [-13.3, 1.75, 33.85], [-12.4, 4.39, 33.85], [-10.04, 5.27, 32.52], [-10.95, 2.64, 32.52], [-11.68, 4.48, 32.15], [-14.03, 1.84, 32.16], [-13.11, 3.33, 31.47], [-12.58, 0.7, 31.48], [-9.32, 4.84, 30.74], [-11.67, 2.18, 30.74], [-10.93, 4.03, 30.36], [-10.04, 1.39, 30.35], [-12.39, 2.22, 29.07], [-13.26, 4.91, 29.17], [-14.04, 1.48, 28.71], [-11.61, 4.13, 28.63], [-10.74, 0.36, 27.81], [-10.23, 2.98, 27.85], [-11.81, 1.91, 27.22], [-9.21, 4.51, 27.23], [-13.34, 0.89, 27.0], [-12.51, 3.63, 27.06], [-3.03, 3.82, 42.84], [-3.84, 1.18, 42.84], [-4.47, 2.87, 42.43], [-2.39, 0.23, 42.43], [-1.33, 1.79, 41.93], [-0.82, 4.42, 41.93], [-2.23, 3.26, 41.17], [-14.05, 0.63, 41.17], [-3.87, 2.5, 40.71], [-2.99, 5.14, 40.71], [-0.63, 0.73, 39.44], [-1.52, 3.36, 39.44], [-2.26, 5.2, 39.05], [-4.6, 2.57, 39.06], [-3.7, 4.06, 38.36], [-3.16, 1.42, 38.36], [-14.02, 0.28, 37.66], [-2.26, 2.91, 37.67], [-1.53, 4.75, 37.31], [-0.62, 2.12, 37.31], [-2.98, 3.0, 35.97], [-3.88, 0.36, 35.97], [-4.61, 2.2, 35.61], [-2.25, 4.84, 35.61], [-1.35, 1.06, 34.91], [-0.8, 3.7, 34.91], [-2.25, 2.55, 34.21], [-14.03, 5.19, 34.21], [-3.88, 1.75, 33.85], [-2.98, 4.39, 33.85], [-0.62, 5.27, 32.52], [-1.53, 2.64, 32.52], [-2.25, 4.48, 32.15], [-4.6, 1.84, 32.16], [-3.7, 3.33, 31.47], [-3.16, 0.7, 31.48], [-14.02, 4.82, 30.81], [-2.26, 2.18, 30.77], [-1.51, 4.02, 30.4], [-0.63, 1.39, 30.4], [-2.97, 2.24, 29.08], [-3.85, 4.9, 29.16], [-4.6, 1.48, 28.71], [-2.25, 4.08, 28.7], [-1.34, 0.28, 27.97], [-0.83, 2.95, 27.96], [-2.31, 1.86, 27.26], [-13.96, 4.47, 27.57], [-3.81, 0.87, 26.96], [-3.06, 3.61, 26.98]], "largest_force_eV_per_A": 0.239}, "notes_on_the_results": {"warnings": ["The joined cell has rearranged, moving an atom of N in CdCN₂ by 1.6 Å, and another search could end elsewhere."]}, "run_times": ["structure search with the learned potential PET-MAD and D3 (262 atoms): 1,038 s on 16 vCPUs (AMD EPYC).", "r²SCAN+rVV10 potentials and edges of a bulk crystal in our DFT code, 2 runs (4 to 10 atoms): 4 to 8 s each on 16 vCPUs (AMD EPYC).", "HSE06 band edges of a bulk crystal in our DFT code, 2 runs (4 to 10 atoms): 6 to 20 s each on 16 vCPUs (AMD EPYC, Intel Xeon).", "r²SCAN+rVV10 relaxation of a slab in our DFT code, 3 runs (112 to 262 atoms): 91 to 1,433 s each on 16 vCPUs (AMD EPYC, Intel Xeon).", "r²SCAN+rVV10 single point of a slab in our DFT code, 3 runs (112 to 262 atoms): 62 to 214 s each on 16 vCPUs (AMD EPYC)."]}